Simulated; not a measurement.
{"material": "amorphous Ge₂₆As₂₀Se₅₄", "family": "chalcogenide glasses", "design": {"Ge": 26, "As": 20, "Sb": 0, "Si": 0, "Ga": 0, "chalcogens": {"Se": 100}}, "nominal_atomic_percent": {"Ge": 26, "As": 20, "Se": 54.0}, "method": "One small cell of this glass, which a learned potential quenched from the melt. r²SCAN-D3 in the DFT code relaxed the atoms without spin, in a cell whose volume the potential had set, and HSE06 was run on the result. A gap lies between a cell's highest filled and lowest empty levels at Γ. The gap without tail states leaves about four orbitals per hundred atoms out of each band. The formation energy is from the elements' crystals, with no correction. The quench is many orders of magnitude faster than any real melt's, and the glass has no hydrogen or pores, so a deposited film may be denser or lighter. This composition may crystallise or unmix when it is really melted. In tests r²SCAN-D3 lowered the potential's resting cells by 20 to 75 meV/atom, so the potential's structures are approximate.", "check_against_measurements": "None of these values has been checked against measurements.", "atoms_in_the_cell": {"As": 16, "Ge": 21, "Se": 43}, "shows_crystalline_order": false, "formation_energy_ev_per_atom": -0.096, "r2scan_gap_ev": 0.895, "r2scan_gap_without_tail_states_ev": 1.515, "hse06_gap_ev": 1.267, "hse06_gap_without_tail_states_ev": 1.972, "relaxation": {"converged": true, "steps": 48, "energy_change_ev": -2.818, "largest_force_left_ev_per_angstrom": 0.024}, "structure_from_the_learned_potential": {"cubic_cell_side_angstrom": 13.37, "positions_angstrom": {"As": [[2.264, 12.769, 13.075], [9.985, 4.784, 12.471], [2.938, 10.27, 9.933], [11.787, 9.389, 2.767], [8.704, 5.61, 4.471], [4.106, 6.236, 4.587], [1.597, 3.535, 9.697], [5.923, 0.006, 4.772], [12.711, 2.875, 8.913], [0.809, 0.344, 1.608], [9.571, 11.5, 10.287], [10.071, 6.03, 2.452], [10.752, 9.538, 9.294], [4.632, 8.979, 12.633], [2.624, 5.779, 6.603], [11.538, 5.138, 8.795]], "Ge": [[0.327, 9.013, 8.055], [8.745, 6.679, 11.42], [10.295, 11.128, 3.745], [2.284, 4.834, 0.626], [11.838, 8.2, 4.926], [6.895, 6.707, 1.536], [6.044, 11.911, 10.655], [7.513, 4.041, 9.892], [0.829, 10.144, 2.773], [2.023, 3.397, 6.087], [10.678, 0.729, 2.546], [10.357, 8.506, 11.468], [0.417, 5.241, 11.136], [5.114, 3.497, 7.149], [11.312, 5.302, 6.326], [7.149, 11.532, 3.681], [4.149, 2.936, 3.224], [1.612, 2.094, 11.649], [5.042, 1.833, 10.415], [4.425, 9.723, 4.535], [0.95, 7.625, 0.189]], "Se": [[1.859, 3.093, 3.738], [12.1, 12.747, 0.985], [1.585, 9.857, 0.482], [2.499, 6.391, 12.072], [4.853, 0.706, 2.72], [5.642, 4.121, 4.818], [8.831, 12.143, 2.045], [2.586, 9.504, 7.682], [9.665, 10.502, 12.514], [5.678, 11.123, 12.865], [0.701, 13.319, 11.335], [9.95, 3.712, 5.185], [13.11, 6.209, 5.024], [8.562, 4.562, 1.157], [8.548, 10.381, 5.215], [8.966, 8.073, 1.957], [4.332, 5.443, 8.251], [1.191, 6.31, 2.125], [5.552, 10.168, 2.517], [4.701, 8.684, 10.258], [4.504, 4.28, 1.274], [3.479, 1.793, 7.05], [4.121, 12.293, 9.321], [1.519, 12.298, 3.431], [0.467, 3.331, 0.006], [12.124, 7.293, 12.656], [12.932, 10.286, 9.925], [13.119, 2.75, 6.542], [9.787, 7.291, 5.993], [5.7, 4.036, 11.36], [11.371, 13.012, 4.644], [7.552, 10.586, 9.366], [7.02, 0.58, 11.208], [3.672, 1.452, 12.718], [8.073, 6.23, 9.203], [4.458, 11.736, 5.837], [6.687, 7.334, 12.52], [7.143, 2.639, 7.988], [2.211, 8.816, 4.262], [12.446, 10.027, 6.29], [5.544, 7.861, 5.58], [9.328, 2.982, 11.051], [0.119, 6.604, 8.782]]}}, "structure_relaxed_by_dft": {"cubic_cell_side_angstrom": 13.37, "positions_angstrom": {"As": [[1.944, 12.642, 12.797], [9.601, 4.436, 12.759], [2.857, 10.227, 9.871], [10.733, 10.047, 3.028], [8.658, 5.565, 4.838], [4.284, 6.717, 3.977], [1.526, 3.51, 9.634], [5.612, 0.207, 4.958], [12.626, 3.064, 8.778], [1.217, 0.192, 1.776], [9.55, 11.07, 10.568], [10.169, 5.451, 2.805], [10.716, 9.061, 9.595], [4.23, 9.051, 12.947], [2.803, 6.174, 6.049], [11.642, 5.322, 9.045]], "Ge": [[0.313, 8.753, 8.048], [8.614, 6.537, 11.787], [10.513, 11.905, 4.518], [2.345, 4.633, 0.516], [11.26, 8.373, 4.692], [6.979, 6.148, 1.674], [5.995, 11.73, 10.831], [7.411, 4.043, 9.83], [12.852, 10.826, 1.694], [2.044, 3.82, 5.823], [11.337, 1.467, 3.492], [10.452, 8.235, 11.904], [0.2, 5.147, 11.087], [5.174, 3.597, 6.819], [11.61, 5.328, 6.386], [7.512, 12.264, 4.217], [4.167, 2.85, 3.092], [1.363, 2.035, 11.527], [5.118, 1.551, 10.008], [5.101, 9.846, 4.247], [1.129, 7.517, 13.359]], "Se": [[1.846, 3.174, 3.542], [12.178, 13.329, 1.43], [1.845, 9.728, 13.118], [2.575, 6.079, 11.961], [4.781, 0.591, 2.729], [5.803, 3.923, 4.516], [9.208, 13.281, 2.834], [2.584, 9.315, 7.665], [9.908, 10.336, 12.869], [5.154, 11.275, 13.016], [0.156, 0.036, 11.326], [9.845, 3.727, 5.827], [12.194, 6.426, 3.692], [7.91, 3.888, 0.994], [8.75, 11.556, 6.104], [9.213, 7.34, 1.741], [4.396, 5.65, 7.737], [1.577, 6.268, 2.015], [6.783, 10.553, 2.749], [4.403, 8.559, 10.579], [4.541, 3.86, 0.961], [3.362, 2.09, 6.814], [4.289, 12.051, 9.208], [1.39, 11.634, 3.129], [0.446, 3.215, 0.095], [12.138, 7.119, 13.28], [12.907, 9.974, 9.921], [13.167, 3.1, 6.351], [9.526, 7.44, 6.089], [5.389, 3.882, 10.957], [12.031, 0.088, 5.379], [7.454, 10.031, 10.004], [7.036, 0.411, 11.171], [3.441, 1.149, 12.342], [8.074, 6.272, 9.435], [4.484, 11.638, 5.71], [6.553, 7.015, 12.784], [7.059, 2.607, 7.9], [3.215, 8.824, 3.265], [12.8, 9.6, 6.014], [5.853, 7.908, 5.388], [9.288, 2.987, 10.873], [0.457, 6.397, 8.588]]}}, "run_times": ["a learned potential's quench at 0.5 K/ps in LAMMPS, 4 melts to a run, 4 runs (400 atoms): 5,241 to 9,499 s each on 4 vCPUs (AMD EPYC).", "a learned potential's quench of 6 small cells in LAMMPS (80 atoms): 340 s on 4 vCPUs (AMD EPYC).", "r²SCAN-D3 relaxation, 6 runs (79 to 81 atoms): 134 to 1,219 s each on 16 vCPUs (Intel Xeon).", "r²SCAN-D3 single point, 6 runs (79 to 81 atoms): 11 to 30 s each on 16 vCPUs (AMD EPYC, Intel Xeon).", "HSE06 single point, 6 runs (79 to 81 atoms): 43 to 70 s each on 16 vCPUs (Intel Xeon)."]}